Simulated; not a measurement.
{"reaction": "CuCp + SiH4 → CuH(SiH3)Cp", "what": "Oxidative addition in the gas: the metal inserts into the Si–H bond of SiH4.", "abbreviations": {"Cp": "cyclopentadienyl, C5H5"}, "about": "One reaction of two uncharged molecules in the gas. The first is a precursor for atomic layer or chemical vapour deposition, a fragment of one or the product of its earlier exchanges, and the other a co-reactant, etchant, by-product or radical that it may meet. Such reactions run where doses overlap, and are only analogues of those on a surface. The reaction was listed by rule, so the same pair may react faster in another way, and its molecules may never have been made. Each is taken as a monomer, though some, such as BH3 and many of Al's, dimerise. Formulas show which atoms are joined, and no multiple bonds.", "method": {"program": "PySCF 2.15.1, in Gaussian basis sets with density fitting. Elements beyond Kr have scalar-relativistic core potentials, and lighter ones no relativity.", "search": "The learned potential OrbMol-v2 searched each molecule's shapes, conformers and spins. It sought the path from random guesses with the bonds half made, and by drawing the free molecules together, and followed each saddle down on both sides. Isomers of one complex are taken to interconvert freely.", "structures": "The lowest few forms of each molecule and the lowest path's saddles were relaxed in ωB97X-D3(BJ), in def2-TZVP with def2-SVP on C and H. So were that path's intermediates, and the reactants' complex and the deepest one where the potential binds them by over 34 kJ/mol, in one whole spin. That functional also gave the harmonic vibrations (by finite differences), the dipoles, the Mayer bond orders and the Hirshfeld charges, whose free atoms are spherical, spin-restricted Hartree–Fock ones.", "energies": "Single points on those structures in def2-TZVPD, with no counterpoise correction. ωB97M-V is the main method, and each molecule has the spin that is lowest in it. Open shells are unrestricted, and so is a singlet saddle, pair's complex or molecule with a partly filled d shell, where ωB97X-D3(BJ) finds that lower. Those states were tested for stability only in that functional, from which the others start. The d⁰ molecules of Cr, Ru and Os were tested too, unless a doubt says otherwise, but are taken as open shells only where all four functionals prefer that by 8 kJ/mol or more, since exact exchange favours it. Other singlet molecules are restricted and untested. r²SCAN has no exact exchange, and usually puts barriers too low. Spin–orbit coupling is left out, but for the levels of free O, OH and halogen atoms, which are from separate first-order PBE0 runs in our DFT code.", "CCSD(T)": "On restricted Hartree–Fock orbitals with a frozen core, in def2-TZVPP, plus MP2's change on going to def2-QZVPP. It isn't extrapolated to a complete basis. Transition metals' outer s and p shells, and the d shells of Ga to Br and In to I, are correlated in these valence bases with no counterpoise correction, which overbinds their saddles and complexes (by up to 26 kJ/mol, or 39%, in a few tests in MP2).", "thermal_terms": "Ideal gases at 1 bar, of rigid rotors with unscaled harmonic vibrations, each in one conformer. The entropy of modes under about 100 cm⁻¹ is damped by Grimme's formula. All the methods share these terms.", "rates": "Transition-state theory from the free reactants over each saddle, with Eckart's tunnelling. That is in series with their meeting, as hard spheres 5 Å across, and with the products' parting, by detailed balance with such a meeting (or for a single product, with its falling apart at kT/h). They're forward rates, in the limit of high pressure, with any complex in a steady state. An error of 10 kJ/mol changes one eightfold at 300 °C. The shared entropies' error can be tenfold too, and isn't in the spread."}, "known_errors": ["Against measurements on small molecules, ωB97M-V missed three of our five marks. Its reaction enthalpies are off by 7 kJ/mol on average (8%) in 27 cases with no transition metal, which passed, and by 20 (24%) in 14 with one, which missed. Its 16 rates of abstraction are off threefold on average, which passed. Its 12 other rates are off twentyfold, and their changes between like cases by 106%, which missed. The worst are its only two of transition metals: Ti(NMe2)4 with NH3 is ten million times too slow, for no known reason, and Fe(CO)4 with H2, which changes spin, 20,000 times too fast. Its 20 activation energies are off by 7 kJ/mol (42%), which missed. In that order CCSD(T), which lacks that Ti case, is off by 6%, 16%, elevenfold, eightfold and 21%. Four more cases have no calculated rate. Nearly all the rates are of silanes and germanes, and none is of Mo, W, Ru, Rh or Ir, nor of an exchange between centres, a silylation, an addition to an oxo or a transfer of O.", "In 47 random cases with a rate, most of them small, a separate search from other random starts gave one over ten times higher in 1 (2%), by 300,000 times, and over ten times lower in 2.", "DFT refines only the potential's lowest saddle for a stage, unless that fails. "], "caution": "Some of these results are doubtful; see the notes after them.", "molecules": {"CuCp": {"spin": "singlet", "charges_e": ["Cu +0.42"], "dipole_D": 2.8, "symmetry_number": 5}, "SiH4": {"spin": "singlet", "reacting_bonds": ["Si–H 1.48 Å, order 0.96"], "charges_e": ["Si +0.29"], "dipole_D": 0.0, "symmetry_number": 12}, "CuH(SiH3)Cp": {"spin": "triplet", "reacting_bonds": ["Cu–Si 2.35 Å, order 0.69", "Cu–H 1.58 Å, order 0.76"], "charges_e": ["Cu +0.36"], "dipole_D": 3.84, "symmetry_number": 1}}, "the_parted_bond_in_the_product": "Si–H 2.79 Å, order 0.05", "reaction_enthalpy_at_298_K_kJ_mol": {"ωB97M-V": 184.2, "PW6B95-D3(BJ)": 166.7, "PBE0-D3(BJ)": 144.5, "r²SCAN-D4": 88.9, "CCSD(T)": 184.3, "range": "95.4 kJ/mol, 62% of their mean size", "signs": "agree"}, "of_which_zero_point_kJ_mol": -7.6, "reaction_entropy_at_298_K_J_mol_K": -83.2, "ωB97M-V_reaction_free_energy_at_1_bar_kJ_mol": {"100 °C": 216.1, "200 °C": 225.4, "300 °C": 234.5, "400 °C": 243.5}, "paths": [{"whole_spin": "singlet", "tries": 264, "path": "None was found, which doesn't show that the reaction is slow."}, {"whole_spin": "triplet", "tries": 144, "path": "The lowest found. A lower one may exist.", "stages": [{"saddle_between": "the reactants' complex and an intermediate with both the old and the new bonds, by descents in DFT", "imaginary_mode_cm-1": "304i", "enthalpy_over_the_free_reactants_at_298_K_kJ_mol": {"ωB97M-V": 200.4, "PW6B95-D3(BJ)": 179.4, "PBE0-D3(BJ)": 158.4, "r²SCAN-D4": 112.5, "CCSD(T)": 209.2, "range": "96.7 kJ/mol, 56% of their mean size", "signs": "agree"}, "of_which_zero_point_kJ_mol": -5.3, "entropy_at_298_K_J_mol_K": -95.1, "parting": ["Si–H 1.59 Å, order 0.61"], "forming": ["Cu–Si 2.42 Å, order 0.72", "Cu–H 1.90 Å, order 0.20"], "charge_on_the_first_reactants_atoms_e": 0.27, "spin_on_them": 1.44, "structure_Å": "Cu 0.00 0.00 0.00; C 1.54 -1.51 -1.20; H 2.24 -2.20 -0.72; C 1.77 -0.16 -1.47; H 2.68 0.41 -1.27; C 0.55 0.39 -2.08; H 0.43 1.41 -2.43; C -0.40 -0.65 -2.17; H -1.40 -0.58 -2.59; C 0.20 -1.82 -1.61; H -0.29 -2.79 -1.49; Si -0.12 1.68 1.74; H 0.53 1.81 0.29; H -0.13 0.72 2.90; H -1.47 2.27 1.57; H 0.80 2.74 2.28"}]}], "rates": {"whole_spin": "triplet", "caution": "The singlet path has no rate, and may lie lower, so the real rate may be far higher than the one given.", "°C": [100, 200, 300, 400], "log10_rate_constant_cm3_per_molecule_and_s": {"ωB97M-V": [-39.5, -33.5, -29.6, -26.8], "PW6B95-D3(BJ)": [-36.6, -31.2, -27.7, -25.1], "PBE0-D3(BJ)": [-33.6, -28.9, -25.7, -23.5], "r²SCAN-D4": [-27.2, -23.8, -21.6, -19.9], "CCSD(T)": [-40.8, -34.5, -30.4, -27.4], "range": [13.6, 10.7, 8.8, 7.5]}, "ωB97M-V_log10_chance_per_collision": [-30.2, -24.2, -20.3, -17.5], "ωB97M-V_limited_at_300_°C_by": "a saddle", "ωB97M-V_tunnelling_factor_at_the_highest_saddle": [1.1, 1.0, 1.0, 1.0]}, "doubts": ["A single product has to lose its energy in collisions, so at a reactor's low pressure the rate can be far lower, or the product may fall apart in another way.", "The singlet path has no rate, and may lie lower, so the real rate may be far higher than the one given.", "Some of these results are doubtful; see the notes after them."], "notes_on_the_results": {"caution": ["No singlet minimum was found for CuH(SiH3)Cp. In ωB97X-D3(BJ) every such start rearranged, the best to a form at least 286 kJ/mol lower, in which a new H–Si bond has formed. So the values below are for a high-lying triplet, and not for what the pair would really form."], "doubts": ["In ωB97X-D3(BJ) CuH(SiH3)Cp has a singlet form at least 286 kJ/mol lower, in which a new H–Si bond has formed, so it may not last.", "CCSD(T) is unsure for the triplet saddle, whose T1 diagnostic is 0.062.", "In DFT the triplet path stops at an intermediate, and the rest of the way wasn't followed, so a higher saddle may have been missed.", "The rate is the triplet path's, which the reactants in their lowest spins can reach only by a change of spin. That crossing wasn't calculated, and can make it far slower."]}, "run_times": ["search over shapes, conformers and spins, with the learned potential OrbMol-v2, 3 runs (5 to 16 atoms): 13 to 68 s each on 4 vCPUs (AMD EPYC, Intel Xeon).", "ωB97X-D3(BJ) relaxations and vibrations, and single points in four functionals, in PySCF, 2 runs (11 to 16 atoms): 240 to 1,429 s each on 8 vCPUs (AMD EPYC).", "ωB97X-D3(BJ) relaxations and vibrations, and single points in four functionals, in PySCF (5 atoms): 24 s on 4 vCPUs (AMD EPYC).", "search for a reaction's path, with the learned potential OrbMol-v2, 4 runs (16 atoms): 503 to 737 s each on 16 vCPUs (AMD EPYC).", "ωB97X-D3(BJ) saddle search and vibrations, and single points in four functionals, in PySCF (16 atoms): 2,197 s on 8 vCPUs (AMD EPYC).", "CCSD(T) in PySCF, with no result as it passed its time limit: 24,004 s on 32 vCPUs (AMD EPYC).", "CCSD(T) in a triple-zeta basis, and MP2 in that and a quadruple-zeta one, in PySCF (16 atoms): 16,096 s on 60 vCPUs (Intel Xeon).", "CCSD(T) in a triple-zeta basis, and MP2 in that and a quadruple-zeta one, in PySCF (11 atoms): 1,173 s on 16 vCPUs (AMD EPYC).", "CCSD(T) in a triple-zeta basis, and MP2 in that and a quadruple-zeta one, in PySCF (5 atoms): 38 s on 4 vCPUs (AMD EPYC).", "CCSD(T) in a triple-zeta basis, and MP2 in that and a quadruple-zeta one, in PySCF (16 atoms): 21,224 s on 32 vCPUs (AMD EPYC)."]}